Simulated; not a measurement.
{"series": "Single impacts of Ar at 25 eV on Si(100)-(2×1), with one H on each dimer atom, after adding 5.1 HF per nm², along the normal", "what_changes": "the aim", "about": "These values are gathered from the members' own records, and the series may have further members that aren't given here. A pair of members is compared in the methods that have both. The methods disagree on it if two put it in opposite orders, each by more than any stated margin, and it's otherwise too close to tell if one is within that margin. Signs are counted likewise. A percentage is null where the mean size is within the margin. Agreement between methods doesn't show that they're right.", "quantities": [{"quantity": "the share of its energy that the projectile takes away, in %", "methods_and_checks": ["Each value is from one trajectory of a neutral atom into a slab at rest, by Born–Oppenheimer dynamics in VASP in the functional that is named. It hasn't been checked against measurements. The periodic cells are small, which can change what leaves and the damage. Such cells were tested against much larger ones with Ar, on a learned potential. Where either cell lost an atom off its top, both lost as many in about 70%. The counts of broken bonds differed by 28% of their mean. Bonds are judged by distance."], "members": [{"member": "a point 0.1 Å from the highest Si atom", "note": "In r²SCAN: The Ar is reflected, and keeps 0.35 eV (1.4% of its energy). Nothing else leaves within 406 fs. Once relaxed, atoms of the slab that have moved by over 1 Å: 2 Si, 2 F and 9 H (the deepest began 2.2 Å beneath the host's top), of which 3 took a like atom's place (2 with no change of bonds, as when a group turns). The furthest move is 4.04 Å. Bonds between its remaining atoms that are broken: 5 Si–Si and 2 Si–H. New ones: 4 Si–Si and 2 Si–H (1.49 to 2.34 Å). Its own record lists a doubt.", "r²SCAN": 1.4}, {"member": "point 1 of an evenly scattered sequence", "note": "In r²SCAN: The Ar is reflected, and keeps 2.15 eV (8.6% of its energy). Nothing else leaves within 437 fs. Once relaxed, atoms of the slab that have moved by over 1 Å: 5 F and 4 H (the deepest began 1.7 Å beneath the host's top), of which 2 took a like atom's place (2 with no change of bonds, as when a group turns). The furthest move is 3.72 Å. Bonds between its remaining atoms that are broken: none. New ones: none. Its own record lists a doubt.", "r²SCAN": 8.6}]}, {"quantity": "the projectile's greatest depth beneath the host's highest atom, in Å", "methods_and_checks": ["Each value is from one trajectory of a neutral atom into a slab at rest, by Born–Oppenheimer dynamics in VASP in the functional that is named. It hasn't been checked against measurements."], "members": [{"member": "a point 0.1 Å from the highest Si atom", "note": "Its own record lists a doubt.", "r²SCAN": -0.36}, {"member": "point 1 of an evenly scattered sequence", "note": "Its own record lists a doubt.", "r²SCAN": 4.22}]}, {"quantity": "the greatest kinetic energy of any of the slab's atoms, in eV", "methods_and_checks": ["Each value is from one trajectory of a neutral atom into a slab at rest, by Born–Oppenheimer dynamics in VASP in the functional that is named. It hasn't been checked against measurements."], "members": [{"member": "a point 0.1 Å from the highest Si atom", "note": "Its own record lists a doubt.", "r²SCAN": 13.04}, {"member": "point 1 of an evenly scattered sequence", "note": "Its own record lists a doubt.", "r²SCAN": 3.01}]}, {"quantity": "the potential energy at the step with the greatest force on the projectile, in eV", "methods_and_checks": ["Single points in VASP on structures from one r²SCAN trajectory for each member, counted from the slab at rest and the projectile far away. All the methods share those structures, and what an impact leaves is partly chance, so their agreement doesn't make a jump between members a trend. No such energy has been checked against a measurement."], "members": [{"member": "a point 0.1 Å from the highest Si atom", "note": "Its own record lists a doubt.", "r²SCAN": 11.88, "r²SCAN+rVV10": 11.77, "PBEsol": 11.29, "RPBE": 12.32}, {"member": "point 1 of an evenly scattered sequence", "note": "Its own record lists a doubt.", "r²SCAN": 4.23, "r²SCAN+rVV10": 4.12, "PBEsol": 3.92, "RPBE": 4.68}], "agreement": {"margin": 0.2, "all methods": {"on_each_member's_sign": {"agree": 2, "disagree": 0}, "on_each_pair's_order": {"agree": 1, "disagree": 0}}, "r²SCAN+rVV10 against r²SCAN": {"on_each_member's_sign": {"agree": 2, "disagree": 0}, "on_each_pair's_order": {"agree": 1, "disagree": 0}, "mean_difference": -0.11, "mean_absolute_difference_as_percent_of_the_mean_size": 1.4, "mean_absolute_difference_in_changes_between_members_as_percent_of_their_mean_size": 0.0}, "PBEsol against r²SCAN": {"on_each_member's_sign": {"agree": 2, "disagree": 0}, "on_each_pair's_order": {"agree": 1, "disagree": 0}, "mean_difference": -0.45, "mean_absolute_difference_as_percent_of_the_mean_size": 5.6, "mean_absolute_difference_in_changes_between_members_as_percent_of_their_mean_size": 3.7}, "RPBE against r²SCAN": {"on_each_member's_sign": {"agree": 2, "disagree": 0}, "on_each_pair's_order": {"agree": 1, "disagree": 0}, "mean_difference": 0.445, "mean_absolute_difference_as_percent_of_the_mean_size": 5.5, "mean_absolute_difference_in_changes_between_members_as_percent_of_their_mean_size": 0.1}}}, {"quantity": "the lasting energy of the relaxed slab and of all that left it, in eV", "methods_and_checks": ["Single points in VASP on structures from one r²SCAN trajectory for each member, counted from the slab at rest and the projectile far away. All the methods share those structures, and what an impact leaves is partly chance, so their agreement doesn't make a jump between members a trend. No such energy has been checked against a measurement. The periodic cells are small, which can change what leaves and the damage. Such cells were tested against much larger ones with Ar, on a learned potential. Where either cell lost an atom off its top, both lost as many in about 70%. The counts of broken bonds differed by 28% of their mean. Bonds are judged by distance."], "members": [{"member": "a point 0.1 Å from the highest Si atom", "note": "One k-point couples the damage to its periodic images, so each method's value includes +0.10 eV, by which a shifted 2×2 mesh changes r²SCAN's on the same structures. Its own record lists a doubt.", "r²SCAN": 2.56, "r²SCAN+rVV10": 2.49, "PBEsol": 2.61, "RPBE": 2.96}, {"member": "point 1 of an evenly scattered sequence", "note": "One k-point couples the damage to its periodic images, so each method's value includes +0.03 eV, by which a shifted 2×2 mesh changes r²SCAN's on the same structures. Its own record lists a doubt.", "r²SCAN": 0.62, "r²SCAN+rVV10": 0.67, "PBEsol": 0.53, "RPBE": 0.54}], "agreement": {"margin": 0.3, "all methods": {"on_each_member's_sign": {"agree": 2, "disagree": 0}, "on_each_pair's_order": {"agree": 1, "disagree": 0}}, "r²SCAN+rVV10 against r²SCAN": {"on_each_member's_sign": {"agree": 2, "disagree": 0}, "on_each_pair's_order": {"agree": 1, "disagree": 0}, "mean_difference": -0.01, "mean_absolute_difference_as_percent_of_the_mean_size": 3.8, "mean_absolute_difference_in_changes_between_members_as_percent_of_their_mean_size": 6.2}, "PBEsol against r²SCAN": {"on_each_member's_sign": {"agree": 2, "disagree": 0}, "on_each_pair's_order": {"agree": 1, "disagree": 0}, "mean_difference": -0.02, "mean_absolute_difference_as_percent_of_the_mean_size": 4.4, "mean_absolute_difference_in_changes_between_members_as_percent_of_their_mean_size": 7.2}, "RPBE against r²SCAN": {"on_each_member's_sign": {"agree": 2, "disagree": 0}, "on_each_pair's_order": {"agree": 1, "disagree": 0}, "mean_difference": 0.16, "mean_absolute_difference_as_percent_of_the_mean_size": 15.1, "mean_absolute_difference_in_changes_between_members_as_percent_of_their_mean_size": 24.7}}}]}